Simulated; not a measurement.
{"film": "amorphous In–Ga oxide (In:Ga = 1:2)", "defect": "an oxygen vacancy", "series": "Oxygen vacancies in amorphous In–Ga oxide (In:Ga = 1:2), from site to site", "method": "Plane-wave PAW DFT in our DFT code, at the one k-point (¼, ¼, ¼) and at the film's own fixed lattice. r²SCAN found the structures, with the middle of a smooth cutoff at 330 eV in the searches and then at 540 eV. HSE06, DD-PBE0 and HISS are single points at those structures, at 510 eV. DD-PBE0 has 1/ε∞ = 0.284 of exact exchange, by the film's calculated ε∞, and HISS is a double range-separated hybrid. An even number of electrons was relaxed without spin, and then tested for a lower magnetic state in r²SCAN, but in the hybrids only at saddles with a narrow gap. \"HSE06, relaxed\" is no single point, but has each structure converged again in HSE06. At each charge DFT relaxed starting structures about the site, and for a full shell that stayed there a learned potential proposed more. The lowest form at the site was taken, which needn't be the lowest in the cell. Where hops were searched, it then settled, step by step, into any lower minimum that it reaches with its electrons kept, either over less than 0.2 eV or, if that minimum is no hop away, by a way no higher than its lowest hop. Values are for the settled form unless they say otherwise. A vacancy lies at that O site of the perfect film which is left over when all O are matched to those by the least movement, so it can move while trapped electrons stay on some of the same metals. An ionised one often settles at another site, and its main level then includes that move. Annealing, which wasn't done, would let an ionised one find lower sites and the glass close up further about it, and so raise its levels. A hop moves an O or H by over 1.5 Å to another site, or changes what an H is bonded to. It keeps any trapped electrons at every minimum and saddle on its way, and in r²SCAN has a barrier back of at least 0.15 eV. Its barrier is r²SCAN's highest saddle over the start, with no zero-point energy or correction for images. Where it has several, those within 0.1 eV of that one were tested too, and some lower ones, as where its prefactor is large. Its rate adds the waiting time over any of them that lengthens the wait by a quarter or more in some method. An untested one may still be the slowest. A rate is along that one way, and counts no time in any minimum but the start. A hop's end may fall further. A single hop may be undone, so these aren't the activation energies of diffusion. Climbing-image nudged elastic bands (NEBs) ran towards the likeliest neighbouring minima. A saddle was sought at each hump, and any that converged was relaxed down both sides, until saddles, or NEBs with no hump, joined the two ends, or a few rounds had run. The lowest hops found are given, with each sort of end in turn. Rates are from harmonic transition-state theory with quantum modes and no thermal expansion, times Skodje and Truhlar's tunnelling factor for a parabolic barrier. A prefactor is one saddle's rate divided by exp(−barrier/kT), so it includes the zero-point energy, which the barrier leaves out. Every method's rate has r²SCAN's prefactor, in which any other mode within 15 cm⁻¹ of zero counts as 15. The modes are the whole cell's, at the lower cutoff. Structures and charges are r²SCAN's. In, Ga and Zn count as bonded to O within 2.65, 2.35 and 2.5 Å, and to H within 2.45, 2.2 and 2.25. A bond to O is broken or made if it passes that by 0.15 Å on both sides. Coordinates are in Å from the O, the vacant site, the H or the middle of two H.", "film's_making": "The film is modelled by 8 cubic, periodic and stoichiometric cells of 180 atoms, with no surface and no hydrogen of their own. A learned potential cooled each from a melt, at 10 K/ps from 1,900 to 700 K, at no pressure. r²SCAN relaxed the cells to zero pressure, though a cube keeps a shear stress of about 1 GPa, and aged them: it put a vacancy (neutral, and +2) or a proton at each O, or a hydride beside each metal atom, relaxed, undid that and relaxed again, and kept any form that was over 0.04 eV lower with no O–O or metal–metal bond. A wider search can still find lower ones. A sputtered or ALD film isn't made so, and its structure may differ.", "known_errors": "At 34 sites r²SCAN's search was repeated with twice the effort and another seed. Of their 50 lowest barriers, 37 stayed within 0.05 eV. The rest moved by a median of 24%, and three several-fold, mostly as the defect began in another form. At the full cutoff and with opposite finite differences, 12 hops' r²SCAN prefactors moved by 0.08 of a decade (root mean square; 20%), but the harmonic approximation itself wasn't tested. Converged again in cells eight times as large, in r²SCAN at the lower cutoff, 61 barriers moved by 0.10 eV (root mean square; 12% of their mean), and most where the defect rearranges the film widely. Nine more had saddles whose filled level lay over r²SCAN's conduction edge or within 0.3 eV of it, and at least four of those ionised. Even with their electrons kept at the defect, the nine fell by 25% on average (17% in HSE06 at those structures), and two by over 75%. At the same structures, 31 r²SCAN barriers differed in VASP by 0.05 eV (root mean square; 6%). Against the RPA at the same structures, 36 barriers of defects with H were on average 12% lower in r²SCAN, and 7 to 8% in HSE06 and DD-PBE0, while HISS's scattered by 12%. For 24 of bare vacancies, the root mean square difference was 5% in HSE06 and DD-PBE0, 10% in r²SCAN and 14% in HISS. ", "lab_check": "We found no measured barrier or rate that is known to be this defect's, so these values are unchecked. Models of films' anneals and transistors' drift that were built on like calculations have missed their tests against measurements.", "cell": {"atoms": "In24 Ga48 O108", "side_Å": 13.1, "film's_density_g/cm³": 5.82}, "site": "cell 2, site 166 (Ga4), an O that was chosen at random, apart from its cell's others", "charges": [{"charge": "+2", "start": {"vacant_O_site_in_the_perfect_film": {"its_metals_(and_how_many_O_each_has)": "Ga at 1.88 Å (4 O), Ga at 1.94 Å (5 O), Ga at 2.03 Å (5 O), Ga at 2.07 Å (6 O)", "Bader_charge_e": -1.35, "electron's_potential_energy_over_the_mean_at_O_eV": -0.09}}, "search": "13 relaxations at neighbouring places, 18 NEBs and 22 saddles", "hops": [{"hop": "the vacancy moves", "saddles_on_the_way": 2, "film's_change": {"furthest_move": "O by 1.89 Å", "move_over_0.5_Å": "3 O and 1 In", "bonds_broken": "2 In–O and 2 Ga–O", "bonds_made": "2 In–O and 1 Ga–O"}, "saddle": {"its_unstable_mode_moves_most": "O", "moving_O's_metals": "Ga at 1.85 Å (4 O), Ga at 1.88 Å (4 O), Ga at 2.31 Å (5 O)", "atoms_within_3.5_Å_of_the_moving_O_xyz": "O 0.00 0.00 0.00; Ga -1.08 -1.45 0.38; Ga -0.37 1.58 -0.95; Ga 2.15 0.05 -0.85; O 1.31 1.52 -1.67; O -1.33 2.26 0.43; Ga -0.45 1.70 2.01; O -0.32 -1.98 2.00; O -0.44 -2.75 -0.73; O 2.83 -0.22 0.80; O 1.84 -1.53 -1.80; In 1.67 -1.40 2.08; O -2.86 -1.12 0.51; Ga 0.09 -2.04 -2.37; O 0.80 0.68 2.94; O -1.55 1.78 -2.37", "imaginary_wavenumber_cm⁻¹": 70}, "end": {"metals_about_the_emptied_site": "InGa2"}, "end_over_the_start_eV": {"r²SCAN": -0.19, "HSE06": -0.25, "DD-PBE0": -0.28, "HISS": -0.38, "HSE06, relaxed": -0.25}, "barrier_eV": {"r²SCAN": 0.27, "HSE06": 0.25, "DD-PBE0": 0.23, "HISS": 0.17, "HSE06, relaxed": 0.25}, "barrier's_range_across_methods": {"eV": 0.09, "percent_of_their_mean": 40}, "zero-point_change_eV": 0.01, "other_saddles_that_slow_it": [{"over_r²SCAN's_highest_eV": {"r²SCAN": -0.15, "HSE06": -0.1, "DD-PBE0": -0.09, "HISS": -0.03}, "imaginary_wavenumber_cm⁻¹": 63, "zero-point_change_eV": -0.01, "prefactor_THz": {"100 °C": 4.3, "250 °C": 4.4, "400 °C": 4.4}}], "rates": {"100 °C": {"prefactor_THz": 14.0, "log10_of_the_rate_per_second": {"r²SCAN": 9.5, "HSE06": 9.8, "DD-PBE0": 9.9, "HISS": 10.5, "HSE06, relaxed": 9.7}, "range_in_decades": 0.9}, "250 °C": {"prefactor_THz": 16.0, "log10_of_the_rate_per_second": {"r²SCAN": 10.6, "HSE06": 10.7, "DD-PBE0": 10.8, "HISS": 11.1, "HSE06, relaxed": 10.6}, "range_in_decades": 0.5}, "400 °C": {"prefactor_THz": 17.0, "log10_of_the_rate_per_second": {"r²SCAN": 11.1, "HSE06": 11.2, "DD-PBE0": 11.2, "HISS": 11.4, "HSE06, relaxed": 11.1}, "range_in_decades": 0.3}}, "notes": ["Its rates count the other saddle given too, while the barrier and the prefactor beside them are those of r²SCAN's highest alone. A height over it is from single points at both saddles, as the search left them, with spin tested only at a narrow gap. Relaxed HSE06 takes HSE06's."]}, {"hop": "the vacancy moves", "saddles_on_the_way": 2, "film's_change": {"furthest_move": "O by 1.70 Å", "move_over_0.5_Å": "3 O, 2 Ga and 1 In", "bonds_broken": "2 In–O and 1 Ga–O", "bonds_made": "2 In–O and 3 Ga–O"}, "saddle": {"its_unstable_mode_moves_most": "Ga", "moving_O's_metals": "Ga at 1.84 Å (4 O), Ga at 1.86 Å (4 O), Ga at 2.22 Å (5 O)", "atoms_within_3.5_Å_of_the_moving_O_xyz": "O 0.00 0.00 0.00; Ga -1.30 -0.78 -1.05; Ga 0.32 1.80 0.34; Ga 0.37 -1.96 0.97; O -0.73 -2.55 -0.46; O 1.86 -1.19 1.60; O -1.26 2.28 1.12; O 1.85 -1.54 -1.53; O -0.80 -0.39 -2.79; O 1.82 1.97 1.37; O -2.99 -0.42 -0.62; In 3.04 -0.62 -0.10; Ga 1.92 0.49 2.45; Ga 1.07 -0.69 -2.99; O -0.97 -2.34 2.17; O 0.58 3.19 -0.93; O 3.05 1.33 -0.95", "imaginary_wavenumber_cm⁻¹": 88}, "end": {"metals_about_the_emptied_site": "Ga3"}, "end_over_the_start_eV": {"r²SCAN": -0.04, "HSE06": 0.02, "DD-PBE0": 0.03, "HISS": 0.11, "HSE06, relaxed": 0.02}, "barrier_eV": {"r²SCAN": 0.32, "HSE06": 0.37, "DD-PBE0": 0.39, "HISS": 0.48, "HSE06, relaxed": 0.37}, "barrier's_range_across_methods": {"eV": 0.16, "percent_of_their_mean": 41}, "zero-point_change_eV": -0.03, "rates": {"100 °C": {"prefactor_THz": 11.0, "log10_of_the_rate_per_second": {"r²SCAN": 8.7, "HSE06": 8.0, "DD-PBE0": 7.7, "HISS": 6.5, "HSE06, relaxed": 8.0}, "range_in_decades": 2.2}, "250 °C": {"prefactor_THz": 9.5, "log10_of_the_rate_per_second": {"r²SCAN": 9.9, "HSE06": 9.4, "DD-PBE0": 9.2, "HISS": 8.3, "HSE06, relaxed": 9.4}, "range_in_decades": 1.5}, "400 °C": {"prefactor_THz": 9.0, "log10_of_the_rate_per_second": {"r²SCAN": 10.5, "HSE06": 10.2, "DD-PBE0": 10.0, "HISS": 9.3, "HSE06, relaxed": 10.2}, "range_in_decades": 1.2}}}, {"hop": "the vacancy moves", "saddles_on_the_way": 1, "film's_change": {"furthest_move": "O by 2.62 Å", "move_over_0.5_Å": "2 O", "bonds_broken": "1 In–O and 2 Ga–O", "bonds_made": "1 In–O and 4 Ga–O"}, "saddle": {"its_unstable_mode_moves_most": "O", "moving_O's_metals": "Ga at 1.90 Å (5 O), Ga at 1.91 Å (5 O), Ga at 1.93 Å (5 O)", "atoms_within_3.5_Å_of_the_moving_O_xyz": "O 0.00 0.00 0.00; Ga 0.35 -1.87 -0.01; Ga -1.75 0.30 -0.69; Ga 0.02 1.59 1.09; O -1.60 -1.63 -0.81; O -1.19 2.13 -0.30; O 1.85 1.69 0.73; O 2.24 -1.39 0.51; In 2.27 1.12 -1.31; O 0.54 0.27 2.84; Ga 2.67 0.17 1.44; O 0.01 -2.55 1.68; Ga -0.60 -1.22 2.80; O -1.90 0.81 -2.54; O 0.97 1.76 -2.77; O 0.80 -3.06 -1.41; Ga -0.28 0.62 -3.40; O -1.00 2.28 2.46", "imaginary_wavenumber_cm⁻¹": 81}, "end": {"metals_about_the_emptied_site": "In2Ga2"}, "end_over_the_start_eV": {"r²SCAN": -0.08, "HSE06": 0.0, "DD-PBE0": 0.02, "HISS": 0.15, "HSE06, relaxed": -0.01}, "barrier_eV": {"r²SCAN": 0.44, "HSE06": 0.53, "DD-PBE0": 0.56, "HISS": 0.72, "HSE06, relaxed": 0.52}, "barrier's_range_across_methods": {"eV": 0.28, "percent_of_their_mean": 51}, "zero-point_change_eV": -0.06, "rates": {"100 °C": {"prefactor_THz": 74.0, "log10_of_the_rate_per_second": {"r²SCAN": 8.0, "HSE06": 6.8, "DD-PBE0": 6.3, "HISS": 4.2, "HSE06, relaxed": 6.8}, "range_in_decades": 3.8}, "250 °C": {"prefactor_THz": 58.0, "log10_of_the_rate_per_second": {"r²SCAN": 9.6, "HSE06": 8.7, "DD-PBE0": 8.4, "HISS": 6.8, "HSE06, relaxed": 8.7}, "range_in_decades": 2.7}, "400 °C": {"prefactor_THz": 53.0, "log10_of_the_rate_per_second": {"r²SCAN": 10.5, "HSE06": 9.8, "DD-PBE0": 9.5, "HISS": 8.3, "HSE06, relaxed": 9.8}, "range_in_decades": 2.1}}}]}, {"charge": "0", "start": {"vacant_O_site_in_the_perfect_film": {"its_metals_(and_how_many_O_each_has)": "Ga at 1.88 Å (4 O), Ga at 1.94 Å (5 O), Ga at 2.03 Å (5 O), Ga at 2.07 Å (6 O)", "Bader_charge_e": -1.35, "electron's_potential_energy_over_the_mean_at_O_eV": -0.09}, "trapped_electrons": {"of_the_highest_filled_level": "Ga with 3 O has 24% (and gains 0.81 e), Ga with 3 O has 15% (and gains 0.45 e)", "closest_of_those_metals": "Ga–Ga at 2.42 Å, against 2.82 in the perfect film"}}, "search": "14 relaxations at neighbouring places, 12 NEBs and 16 saddles", "ionising": "It can give electrons to the conduction band. In r²SCAN the lowest such way found has its top 0.90 eV over the start. That is only an upper bound, and has no rate, since the band lies well over its true edge at this k-point.", "hops": "None with a converged saddle and its electrons trapped all the way was found within about 3.5 eV, which doesn't show that there is none."}], "note_on_the_runs": "A run of rough relaxations has up to four, with the time of all and the steps of the longest.", "run_times": ["rough r²SCAN relaxations of a search, in our DFT code, 8 runs (179 atoms): 66 to 329 s each on 8 vCPUs (AMD EPYC).", "rough r²SCAN bands, with their saddles and descents, in our DFT code, 30 runs (179 atoms): 91 to 1,318 s each on 8 vCPUs (AMD EPYC, Intel Xeon).", "r²SCAN saddle search and single point, in our DFT code, 4 runs (179 atoms): 196 to 802 s each on 8 vCPUs (AMD EPYC, Intel Xeon).", "single points in HSE06, DD-PBE0, HISS, with the search for lower states, in our DFT code, 6 runs (179 atoms): 39 to 52 s each on one H100.", "HSE06 saddle search and single point, in our DFT code, 3 runs (179 atoms): 32 to 38 s each on one H100.", "r²SCAN relaxation and single point, in our DFT code, 3 runs (179 atoms): 255 to 793 s each on 8 vCPUs (AMD EPYC, Intel Xeon).", "HSE06 relaxation and single point, in our DFT code, 3 runs (179 atoms): 21 to 32 s each on one H100.", "the whole cell's rough r²SCAN force constants, by finite differences, in our DFT code, 3 runs (179 atoms): 189 to 197 s each on one H100.", "the whole cell's rough r²SCAN force constants, by finite differences, in our DFT code, 2 runs (179 atoms): 12,369 to 12,691 s each on 4 vCPUs (AMD EPYC).", "single points in r²SCAN, HSE06, DD-PBE0, HISS, with the search for lower states, in our DFT code, 2 runs (179 atoms): 47 to 62 s each on one H100."]}